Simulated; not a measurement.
{"formula": "La5Sn2Sb", "space_group": "I4/mcm", "property": "plasma frequency and Fermi velocity", "method": {"name": "r²SCAN", "program": "The DFT code and BoltzTraP2 26.3.1", "known_error": "In our tests on 28 metals, its plasma frequencies missed the measured ones by 13% in the median and were mostly too high, most of all in the magnets Fe and FeSn, at 1.7 and 2.6 times the measured."}, "notes": ["BoltzTraP2 interpolated the bands from 288 irreducible k-points. The sums over the Fermi surface are at 300 K, without spin–orbit coupling. The plasma frequency is Drude's, unscreened. All electrons are taken to have one mean free path λ, which isn't calculated. Correlations that make electrons heavier are left out.", "These are the figures of the magnetic order that is given, and can change much with that order.", "The remaining notes are on the crystal's structure and ground state.", "r²SCAN can give a metal moments that are too large, or that the real one lacks, and can choose the wrong order."], "structure": {"cell": {"a": 8.581, "c": 14.556}, "sites": [["La", "4c", 0, 0, 0], ["La", "16l", 0.1615, 0.6615, 0.1491], ["Sn", "8h", 0.3628, 0.8628, 0], ["Sb", "4a", 0, 0, 0.25]], "relaxed_in": "r²SCAN", "starting_structure": "a guess, made by putting other elements into a known structure and scaling its cell"}, "values": {"plasma_frequency_eV": 1.64, "rms_fermi_velocity_1e5_m_per_s": 2.28, "resistivity_times_mean_free_path_1e-16_ohm_m2": 45.7, "lowest_plasma_frequency_eV": 1.37, "highest_plasma_frequency_eV": 1.75, "resistivity_times_mean_free_path_along_best_axis_1e-16_ohm_m2": 40.5, "resistivity_times_mean_free_path_along_worst_axis_1e-16_ohm_m2": 61.5, "spin_polarisation_of_current_percent": 41}, "ground_state": {"method": "r²SCAN", "program": "dft", "energy_above_hull_meV_per_atom": 40, "magnetic_order": "ferromagnetic"}, "notes_on_the_results": {"notes": ["The plasma frequency is 1.75 eV in the ab plane and 1.37 along c, with a root mean square of 1.64.", "The resistivity times λ is 40.5 × 10⁻¹⁶ Ω m² in the ab plane and 61.5 along c, with a harmonic mean of 45.7.", "The mean plasma frequency is 1.37 eV for the majority spin and 0.89 eV for the minority spin, which add in squares. In these sums the two spins have 0.50 and 0.16 states per eV and atom, with root-mean-square velocities of 2.19 and 2.52 × 10⁵ m/s. With one relaxation time, the current's spin polarisation is 41%, in favour of the majority spin."]}, "run_times": {"this_property": ["r²SCAN single point with band energies, 7 runs (16 atoms, 200 k-points, spin-polarised): from 36 s (bands at 21 k-points) to 2.8 min (bands at 320 k-points) on 16 vCPUs (AMD EPYC), summing to 11 min.", "BoltzTraP2, band interpolation and Boltzmann transport, 4 runs (16 atoms): from 4 s (20 bands, 21 irreducible k-points) to 5 s (21 bands, 288 irreducible k-points) on 4 vCPUs (AMD EPYC), summing to 19 s.", "Together these used 2.9 vCPU-hours."]}}